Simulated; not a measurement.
{"formula": "MgIr4Si6", "space_group": "I-42m", "property": "Bader charges", "method": {"name": "r²SCAN, with Bader's analysis of the density", "program": "our DFT code", "known_error": "In our tests on over 100 crystals, our DFT code's and VASP's mean charges of an element differed by 0.01 e in the median, and by about 0.3 e at most, in perchlorates, where our DFT code's match a calculation with all the electrons."}, "notes": ["A Bader charge is not an oxidation state: in a salt it's usually smaller, and in an alloy it also counts how the atoms share the space.", "Our own script averages the atoms' charges, and gives any maximum of the density on a bond between two like atoms of a non-metal or metalloid to those atoms.", "Electrons between the atoms, as in an electride, count as an atom's unless the density has a maximum there.", "The values leave out spin–orbit coupling."], "values": {"mean_charges_e": {"Mg": 1.65, "Ir": -2.04, "Si": 1.09}, "mean_basin_volumes_Å3": {"Mg": 6.0, "Ir": 24.0, "Si": 12.2}}, "structure": {"cell": {"a": 6.312, "c": 8.802}, "sites": [["Mg", "2a", 0, 0, 0], ["Ir", "8i", 0.1925, 0.1925, 0.4161], ["Si", "4c", 0, 0.5, 0], ["Si", "8i", 0.1561, 0.1561, 0.7012]], "relaxed_in": "r²SCAN", "starting_structure": "a guess, made by putting other elements into a known structure and scaling its cell"}, "ground_state": {"method": "r²SCAN", "program": "our DFT code", "energy_above_hull_meV_per_atom": 74, "magnetic_order": "none"}, "run_times": {"this_property": ["Our DFT code, r²SCAN single point with Bader charges (11 atoms, 8×8×8 k-mesh): 42 s on 4 vCPUs (AMD EPYC)."]}}